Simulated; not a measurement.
{"formula": "Pd6PtZn", "space_group": "Fm-3m", "property": "magnetic ground state among collinear orders", "method": {"name": "r²SCAN", "program": "dft", "known_error": "On metals with no moment on V to Ni or in an f shell in our tests, it told rightly whether a magnet has a net moment or is an antiferromagnet in 4 of 7, gave moments to 7 of 18 that have no magnetic order, and made weak magnets' moments several times too large. Its competing phases and elements may have used any of our builds. Put on one zero, their energies agreed within 0.13 meV per atom in nine of ten, but about one magnetic run in fifty ended in another state."}, "notes": ["The values leave out spin–orbit coupling."], "values": {"magnetic_order": "none", "kind_of_order_is_decided_in_this_method": true, "net_moment_μB_per_formula_unit": 0.0}, "structure": {"cell": {"a": 7.779}, "sites": [["Pd", "24d", 0, 0.25, 0.25], ["Pt", "4a", 0, 0, 0], ["Zn", "4b", 0.5, 0.5, 0.5]], "relaxed_in": "r²SCAN", "starting_structure": "a guess, made by putting other elements into another crystal's structure, and relaxing or resizing it with learned potentials"}, "ground_state": {"method": "r²SCAN", "program": "dft", "energy_above_hull_meV_per_atom": 0}, "notes_on_the_results": {"notes": ["No lower state came from starting with parallel or opposed spins."]}}